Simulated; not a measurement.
{"material": "Fm-3m Mg₂Si(110) on P4₂/mnm MnF₂(110)", "family": "junctions of semiconductors and insulators", "design": {"substrate": "MnF2", "film": "Mg2Si", "fit": 1}, "method": "One abrupt interface between two stoichiometric slabs in vacuum, at 0 K, with the film strained to the substrate. Indices are on the axes of each space group's standard setting. Each crystal was relaxed beforehand in r²SCAN+rVV10 in VASP. The learned potential PET-MAD ranked its faces and endings, and with D3 chose the arrangement, and but for magnetic metals and some other magnets set the film's thinning and inner displacements and each slab's far face, which DFT holds as they are. r²SCAN+rVV10 in our DFT code (PAW, 480 eV, dipole correction) relaxed up to 6 Å on each side of the interface, and the same atoms of each slab alone, for up to three pairs of endings. The values are those of the pair with the highest work of separation less the cost of its two cuts, which is the potential's less what the bare slabs gain in DFT. Band edges are those of the unstrained bulk crystals in HSE06, plus any spin–orbit shift from r²SCAN in VASP, lined up by the atoms' potentials in each slab's middle, and followed to the interface along any field there.", "check_against_measurements": {"summary": "The valence offsets were compared with published measurements on 103 pairs, whatever face was measured, and the conduction offsets on 40, many of them derived from measured gaps. They were 0.91 and 0.93 eV off (root mean square). Half of the valence offsets were within 0.38 eV, but 19 missed by over 1 eV, and the worst by 3.9 eV. Sorted afterwards, those with a face that is said to be made neutral by a partly filled plane, or with a warning of a field, did no better than predicting no change, and those with a gap of over 6 eV were about 1.2 eV off. The work and the dipole are unchecked. About a fifth of the library was added after this comparison: most of its magnets, ordered alloys and semimetals, every crystal of over 24 atoms, and those with Pr, Nd or a noble gas.", "properties": {"valence offset": {"bar": "missed, with a mean error in a change of 0.92 eV, against a bar of 0.35 and 1.76 for predicting no change", "least_change_taken_as_resolved": "0.95 eV"}, "conduction offset": {"bar": "missed, with a mean error in a change of 0.70 eV, against a bar of 0.35 and 1.42 for predicting no change", "least_change_taken_as_resolved": "0.95 eV"}}}, "known_limit": "Our DFT code often warns that a k-mesh, which is shifted off Γ, lacks the crystal's symmetry. For 107 bulk crystals with that warning, the HSE06 gaps were within 0.1 eV of VASP's. Its effect on the slabs is untested.", "warnings": ["HSE06 can miss a magnet's gap by over 1 eV. It makes those of iron(III)'s and chromium(III)'s oxides too wide, and those of manganese(II)'s compounds too narrow.", "Nothing tests how far the two crystals would react in time, or whether this interface could be grown. Other faces, endings or oxygen contents can give very different values."], "substrate": {"formula": "MnF2", "space_group": "P4_2/mnm", "lattice_lengths_A": [4.835, 4.835, 3.29], "face": "(110)", "cells_in_the_ending": 1, "outer_planes_before_relaxing": "F, Mn₂F₂ at 1.3 Å, F at 2.7 Å", "on_the_relaxed_bare_face": "each element's outermost atom lies at a depth of 0.0 Å for F and 1.2 Å for Mn", "space_group_note": "The group is that without the spins. The cell was relaxed in a magnetic order of lower symmetry.", "hse06_gap_eV": 4.82, "r2scan_rvv10_gap_without_spin_orbit_coupling_eV": 2.88, "spin_orbit_coupling_included": false, "bare_ionisation_energy_eV": 7.58, "bare_electron_affinity_eV": 2.76}, "film": {"formula": "Mg2Si", "space_group": "Fm-3m", "lattice_lengths_A": [6.322, 6.322, 6.322], "face": "(110)", "cells_in_the_ending": 1, "outer_planes_before_relaxing": "Mg₂Si, Mg₂Si at 2.2 Å", "on_the_relaxed_bare_face": "each element's outermost atom lies at a depth of 0.0 Å for Si and 0.1 Å for Mg", "note": "The lattice lengths are the unstrained crystal's, and the bare levels the strained film's.", "hse06_gap_eV": 0.54, "r2scan_rvv10_gap_without_spin_orbit_coupling_eV": 0.4, "spin_orbit_coupling_included": false, "bare_ionisation_energy_eV": 4.35, "bare_electron_affinity_eV": 3.81}, "fit": "3 cells of Mg₂Si(110) on 4 of MnF₂(110), with [001] along [001], in 90.0 Å² and 234 atoms; the film is strained by +4.1% and +2.0% in the plane and −1.2% along its normal", "values": {"valence_offset_eV": 2.57, "conduction_offset_eV": -1.71, "work_of_separation_J_per_m2": 0.94, "shortest_distance_across_A": 1.91, "interface_dipole_eV": -0.66, "alignment": "straddling (type I), with the lower conduction edge in Mg₂Si and the higher valence edge in Mg₂Si"}, "standard_errors": {}, "definitions": {"valence_offset_eV": "The film's valence edge less the substrate's.", "conduction_offset_eV": "The film's conduction edge less the substrate's.", "work_of_separation_J_per_m2": "The energy to part the interface into two relaxed slabs, with the film still strained.", "shortest_distance_across_A": "The shortest distance between an atom of the substrate and one of the film.", "interface_dipole_eV": "How far joining raises the film's levels against the substrate's, from where a common vacuum level puts them."}, "search": ["the learned potential PET-MAD, with D3's dispersion, relaxed 32 placings, and has a work of separation of 1.10 J/m² for this one", "MnF₂ ends, before relaxing and in one cell of its face, in F, Mn₂F₂ at 1.3 Å, F at 2.7 Å", "Mg₂Si ends, before relaxing and in one cell of its face, in Mg₂Si, Mg₂Si at 2.2 Å", "the potential has no spin, and was given Zn in place of Mn", "in the search, magnetic MnF₂ kept its bulk's structure throughout"], "other_endings": [], "bonding": "shortest distance across 1.91 Å (Mg–F, the film's atom first); contacts within 1.17 times their covalent radii and 0.7 Å of both atoms' shortest: Mg–F 4.4 per nm² at 1.91 Å", "magnetism": ["bulk MnF₂ is antiferromagnetic, with 4.6 µB on Mn, which came lowest from 7 collinear starts in VASP's r²SCAN before it was relaxed, by 15 meV for each magnetic atom; longer and non-collinear orders weren't tried, and the real crystal's may differ", "in our DFT code's spheres, which differ from VASP's, its magnetic atoms nearest the interface have 4.1 to 4.2 µB on Mn, against 4.1 µB on Mn at the bare face; inside the slab they have 4.2 µB on Mn", "MnF₂'s cells are counted as magnetic ones, and its slab's moments needn't cancel", "with spins started as in the bulk, the joined cell has 0.0 µB, and its parts 0.0"], "moments_of_the_structures_atoms_bohr_magnetons": [-0.08, 4.18, -4.19, 0.03, 0.03, -0.02, -0.02, 4.2, -4.2, 0.03, 0.03, -0.03, -0.03, 4.2, -4.2, 0.03, 0.03, -0.03, -0.03, 4.2, -4.2, 0.03, 0.03, -0.03, -0.02, 4.21, -4.21, 0.03, 0.03, -0.03, -0.03, 4.19, -4.21, 0.03, 0.04, -0.05, -0.08, 4.18, -4.19, 0.03, 0.03, -0.02, -0.02, 4.2, -4.2, 0.03, 0.03, -0.03, -0.03, 4.2, -4.2, 0.03, 0.03, -0.03, -0.03, 4.2, -4.2, 0.03, 0.03, -0.03, -0.03, 4.21, -4.17, 0.03, 0.03, -0.01, -0.03, 4.09, -4.21, 0.04, 0.03, -0.05, -0.08, 4.18, -4.19, 0.03, 0.03, -0.02, -0.02, 4.2, -4.2, 0.03, 0.03, -0.03, -0.03, 4.2, -4.2, 0.03, 0.03, -0.03, -0.03, 4.2, -4.2, 0.03, 0.03, -0.03, -0.02, 4.21, -4.23, 0.03, 0.02, -0.03, -0.03, 4.2, -4.17, 0.03, 0.02, -0.05, -0.08, 4.18, -4.19, 0.03, 0.03, -0.02, -0.02, 4.2, -4.2, 0.03, 0.03, -0.03, -0.03, 4.2, -4.2, 0.03, 0.03, -0.03, -0.03, 4.2, -4.2, 0.03, 0.03, -0.03, -0.03, 4.21, -4.2, 0.02, 0.03, -0.01, -0.03, 4.1, -4.17, 0.02, 0.03, -0.05, -0.0, -0.0, -0.0, -0.0, -0.0, 0.0, -0.0, -0.0, -0.0, -0.0, -0.0, -0.0, -0.0, -0.0, -0.0, -0.0, -0.0, -0.0, -0.0, -0.0, 0.0, 0.0, 0.0, -0.0, 0.0, 0.0, 0.0, -0.0, -0.0, 0.02, 0.0, 0.0, -0.0, -0.0, -0.0, -0.0, 0.0, 0.0, -0.0, -0.0, -0.0, 0.0, 0.0, 0.0, -0.0, -0.0, -0.0, 0.0, 0.0, 0.0, 0.0, 0.0, 0.0, 0.0, 0.01, 0.01, 0.0, -0.0, -0.0, -0.01, -0.0, -0.0, -0.0, -0.0, -0.0, 0.0, -0.0, -0.0, -0.0, -0.0, -0.0, -0.0, -0.0, -0.0, -0.0, -0.0, -0.0, -0.0, -0.0, -0.0, -0.0, -0.0, -0.0, -0.0, 0.0, 0.0, -0.0, -0.01, -0.01, 0.02], "structure": {"cell_A": [[6.579, 0.0, 0.0], [0.0, 13.677, 0.0], [0.0, 0.0, 56.0]], "symbols": "F Mn Mn F F F F Mn Mn F F F F Mn Mn F F F F Mn Mn F F F F Mn Mn F F F F Mn Mn F F F F Mn Mn F F F F Mn Mn F F F F Mn Mn F F F F Mn Mn F F F F Mn Mn F F F F Mn Mn F F F F Mn Mn F F F F Mn Mn F F F F Mn Mn F F F F Mn Mn F F F F Mn Mn F F F F Mn Mn F F F F Mn Mn F F F F Mn Mn F F F F Mn Mn F F F F Mn Mn F F F F Mn Mn F F F F Mn Mn F F F Mg Mg Si Mg Mg Si Mg Mg Si Mg Mg Si Mg Mg Si Mg Mg Si Mg Mg Si Mg Mg Si Mg Mg Si Mg Mg Si Mg Mg Si Mg Mg Si Mg Mg Si Mg Mg Si Mg Mg Si Mg Mg Si Mg Mg Si Mg Mg Si Mg Mg Si Mg Mg Si Mg Mg Si Mg Mg Si Mg Mg Si Mg Mg Si Mg Mg Si Mg Mg Si Mg Mg Si Mg Mg Si Mg Mg Si Mg Mg Si", "substrate_atoms": 144, "positions_from_the_learned_potential_A": [[0.0, 0.0, 7.3], [0.0, 3.42, 8.64], [1.64, 0.0, 8.64], [1.64, 2.08, 8.64], [1.64, 4.76, 8.64], [0.0, 0.0, 9.98], [0.0, 3.42, 10.72], [0.0, 0.0, 12.06], [1.64, 3.42, 12.06], [1.64, 5.5, 12.06], [1.64, 1.34, 12.06], [0.0, 3.42, 13.4], [0.0, 0.0, 14.14], [0.0, 3.42, 15.48], [1.64, 0.0, 15.48], [1.64, 2.08, 15.48], [1.64, 4.76, 15.48], [0.0, 0.0, 16.82], [0.0, 3.42, 17.56], [0.0, 0.0, 18.9], [1.64, 3.42, 18.9], [1.64, 5.5, 18.9], [1.64, 1.34, 18.9], [0.0, 3.42, 20.24], [0.0, 0.0, 20.98], [0.0, 3.42, 22.32], [1.64, 0.0, 22.32], [1.64, 2.08, 22.32], [1.64, 4.76, 22.32], [0.0, 0.0, 23.66], [0.0, 3.42, 24.4], [0.0, 0.0, 25.74], [1.64, 3.42, 25.74], [1.64, 5.5, 25.74], [1.64, 1.34, 25.74], [0.0, 3.42, 27.08], [0.0, 6.84, 7.3], [0.0, 10.26, 8.64], [1.64, 6.84, 8.64], [1.64, 8.92, 8.64], [1.64, 11.6, 8.64], [0.0, 6.84, 9.98], [0.0, 10.26, 10.72], [0.0, 6.84, 12.06], [1.64, 10.26, 12.06], [1.64, 12.34, 12.06], [1.64, 8.18, 12.06], [0.0, 10.26, 13.4], [0.0, 6.84, 14.14], [0.0, 10.26, 15.48], [1.64, 6.84, 15.48], [1.64, 8.92, 15.48], [1.64, 11.6, 15.48], [0.0, 6.84, 16.82], [0.0, 10.26, 17.56], [0.0, 6.84, 18.9], [1.64, 10.26, 18.9], [1.64, 12.34, 18.9], [1.64, 8.18, 18.9], [0.0, 10.26, 20.24], [0.0, 6.84, 20.98], [0.0, 10.26, 22.32], [1.64, 6.84, 22.32], [1.64, 8.92, 22.32], [1.64, 11.6, 22.32], [0.0, 6.84, 23.66], [0.0, 10.26, 24.4], [0.0, 6.84, 25.74], [1.64, 10.26, 25.74], [1.64, 12.34, 25.74], [1.64, 8.18, 25.74], [0.0, 10.26, 27.08], [3.29, 0.0, 7.3], [3.29, 3.42, 8.64], [4.93, 0.0, 8.64], [4.93, 2.08, 8.64], [4.93, 4.76, 8.64], [3.29, 0.0, 9.98], [3.29, 3.42, 10.72], [3.29, 0.0, 12.06], [4.93, 3.42, 12.06], [4.93, 5.5, 12.06], [4.93, 1.34, 12.06], [3.29, 3.42, 13.4], [3.29, 0.0, 14.14], [3.29, 3.42, 15.48], [4.93, 0.0, 15.48], [4.93, 2.08, 15.48], [4.93, 4.76, 15.48], [3.29, 0.0, 16.82], [3.29, 3.42, 17.56], [3.29, 0.0, 18.9], [4.93, 3.42, 18.9], [4.93, 5.5, 18.9], [4.93, 1.34, 18.9], [3.29, 3.42, 20.24], [3.29, 0.0, 20.98], [3.29, 3.42, 22.32], [4.93, 0.0, 22.32], [4.93, 2.08, 22.32], [4.93, 4.76, 22.32], [3.29, 0.0, 23.66], [3.29, 3.42, 24.4], [3.29, 0.0, 25.74], [4.93, 3.42, 25.74], [4.93, 5.5, 25.74], [4.93, 1.34, 25.74], [3.29, 3.42, 27.08], [3.29, 6.84, 7.3], [3.29, 10.26, 8.64], [4.93, 6.84, 8.64], [4.93, 8.92, 8.64], [4.93, 11.6, 8.64], [3.29, 6.84, 9.98], [3.29, 10.26, 10.72], [3.29, 6.84, 12.06], [4.93, 10.26, 12.06], [4.93, 12.34, 12.06], [4.93, 8.18, 12.06], [3.29, 10.26, 13.4], [3.29, 6.84, 14.14], [3.29, 10.26, 15.48], [4.93, 6.84, 15.48], [4.93, 8.92, 15.48], [4.93, 11.6, 15.48], [3.29, 6.84, 16.82], [3.29, 10.26, 17.56], [3.29, 6.84, 18.9], [4.93, 10.26, 18.9], [4.93, 12.34, 18.9], [4.93, 8.18, 18.9], [3.29, 10.26, 20.24], [3.29, 6.84, 20.98], [3.29, 10.26, 22.32], [4.93, 6.84, 22.32], [4.93, 8.92, 22.32], [4.93, 11.6, 22.32], [3.29, 6.84, 23.66], [3.29, 10.26, 24.4], [3.29, 6.84, 25.74], [4.93, 10.26, 25.74], [4.93, 12.34, 25.74], [4.93, 8.18, 25.74], [3.29, 10.26, 27.08], [6.41, 9.12, 48.59], [3.47, 9.12, 48.59], [4.94, 11.4, 48.7], [3.31, 11.4, 46.52], [6.58, 11.4, 46.52], [1.66, 9.12, 46.56], [0.0, 9.12, 44.3], [3.31, 9.12, 44.31], [4.95, 11.4, 44.3], [3.29, 11.4, 42.1], [0.02, 11.4, 42.1], [1.66, 9.12, 42.1], [0.0, 9.12, 39.89], [3.31, 9.12, 39.89], [4.95, 11.4, 39.89], [3.29, 11.4, 37.68], [0.02, 11.4, 37.68], [1.66, 9.12, 37.68], [0.0, 9.12, 35.47], [3.31, 9.12, 35.47], [4.95, 11.4, 35.47], [3.3, 11.46, 33.23], [0.02, 11.46, 33.23], [1.66, 9.17, 33.36], [6.53, 9.11, 31.21], [3.36, 9.11, 31.21], [4.95, 11.41, 30.92], [3.13, 11.19, 28.8], [0.17, 11.19, 28.8], [1.65, 8.96, 29.26], [6.41, 0.0, 48.59], [3.47, 0.0, 48.59], [4.94, 2.28, 48.7], [3.31, 2.28, 46.52], [6.58, 2.28, 46.52], [1.66, 0.0, 46.56], [0.0, 0.0, 44.3], [3.31, 0.0, 44.31], [4.95, 2.28, 44.3], [3.29, 2.28, 42.1], [0.02, 2.28, 42.1], [1.66, 0.0, 42.1], [0.0, 0.0, 39.89], [3.31, 0.0, 39.89], [4.95, 2.28, 39.89], [3.29, 2.28, 37.68], [0.02, 2.28, 37.68], [1.66, 0.0, 37.68], [0.0, 0.0, 35.47], [3.31, 0.0, 35.47], [4.95, 2.28, 35.47], [3.3, 2.23, 33.23], [0.02, 2.23, 33.23], [1.66, 0.0, 33.23], [0.05, 0.0, 30.84], [3.26, 0.01, 30.84], [4.94, 2.28, 30.92], [3.13, 2.5, 28.81], [0.17, 2.5, 28.81], [1.66, 0.0, 28.62], [6.41, 4.56, 48.59], [3.47, 4.56, 48.59], [4.94, 6.84, 48.7], [3.31, 6.84, 46.52], [6.58, 6.84, 46.52], [1.66, 4.56, 46.56], [0.0, 4.56, 44.3], [3.31, 4.56, 44.31], [4.95, 6.84, 44.3], [3.29, 6.84, 42.1], [0.02, 6.84, 42.1], [1.66, 4.56, 42.1], [0.0, 4.56, 39.89], [3.31, 4.56, 39.89], [4.95, 6.84, 39.89], [3.29, 6.84, 37.68], [0.02, 6.84, 37.68], [1.66, 4.56, 37.68], [0.0, 4.56, 35.47], [3.31, 4.56, 35.47], [4.95, 6.84, 35.47], [3.24, 6.84, 33.33], [0.07, 6.84, 33.33], [1.66, 4.52, 33.36], [6.53, 4.57, 31.21], [3.36, 4.57, 31.21], [4.94, 6.84, 31.21], [3.16, 6.84, 29.17], [0.14, 6.84, 29.17], [1.65, 4.72, 29.26]], "relaxed_positions_A": [[0.0, 0.0, 7.3], [0.0, 3.42, 8.64], [1.64, 0.0, 8.64], [1.64, 2.08, 8.64], [1.64, 4.76, 8.64], [0.0, 0.0, 9.98], [0.0, 3.42, 10.72], [0.0, 0.0, 12.06], [1.64, 3.42, 12.06], [1.64, 5.5, 12.06], [1.64, 1.34, 12.06], [0.0, 3.42, 13.4], [0.0, 0.0, 14.14], [0.0, 3.42, 15.48], [1.64, 0.0, 15.48], [1.64, 2.08, 15.48], [1.64, 4.76, 15.48], [0.0, 0.0, 16.82], [0.0, 3.42, 17.56], [0.0, 0.0, 18.9], [1.64, 3.42, 18.9], [1.64, 5.5, 18.9], [1.64, 1.34, 18.9], [0.0, 3.42, 20.24], [0.0, 0.0, 20.98], [0.02, 3.43, 22.33], [1.65, 0.0, 22.33], [1.65, 2.09, 22.28], [1.65, 4.79, 22.24], [0.02, 0.0, 23.64], [0.11, 3.58, 24.41], [0.07, 0.0, 25.75], [1.65, 3.48, 26.0], [1.64, 5.55, 25.56], [1.64, 1.41, 25.47], [-0.23, 2.86, 26.95], [0.0, 6.84, 7.3], [0.0, 10.26, 8.64], [1.64, 6.84, 8.64], [1.64, 8.92, 8.64], [1.64, 11.6, 8.64], [0.0, 6.84, 9.98], [0.0, 10.26, 10.72], [0.0, 6.84, 12.06], [1.64, 10.26, 12.06], [1.64, 12.34, 12.06], [1.64, 8.18, 12.06], [0.0, 10.26, 13.4], [0.0, 6.84, 14.14], [0.0, 10.26, 15.48], [1.64, 6.84, 15.48], [1.64, 8.92, 15.48], [1.64, 11.6, 15.48], [0.0, 6.84, 16.82], [0.0, 10.26, 17.56], [0.0, 6.84, 18.9], [1.64, 10.26, 18.9], [1.64, 12.34, 18.9], [1.64, 8.18, 18.9], [0.0, 10.26, 20.24], [0.0, 6.84, 20.98], [0.02, 10.25, 22.33], [1.65, 6.84, 22.32], [1.65, 8.89, 22.25], [1.65, 11.58, 22.28], [-0.04, 6.84, 23.64], [0.11, 10.1, 24.41], [0.0, 6.84, 25.67], [1.65, 10.19, 26.0], [1.64, 12.27, 25.47], [1.64, 8.13, 25.56], [-0.23, 10.83, 26.95], [3.29, 0.0, 7.3], [3.29, 3.42, 8.64], [4.93, 0.0, 8.64], [4.93, 2.08, 8.64], [4.93, 4.76, 8.64], [3.29, 0.0, 9.98], [3.29, 3.42, 10.72], [3.29, 0.0, 12.06], [4.93, 3.42, 12.06], [4.93, 5.5, 12.06], [4.93, 1.34, 12.06], [3.29, 3.42, 13.4], [3.29, 0.0, 14.14], [3.29, 3.42, 15.48], [4.93, 0.0, 15.48], [4.93, 2.08, 15.48], [4.93, 4.76, 15.48], [3.29, 0.0, 16.82], [3.29, 3.42, 17.56], [3.29, 0.0, 18.9], [4.93, 3.42, 18.9], [4.93, 5.5, 18.9], [4.93, 1.34, 18.9], [3.29, 3.42, 20.24], [3.29, 0.0, 20.98], [3.27, 3.43, 22.33], [4.93, 0.0, 22.36], [4.93, 2.1, 22.43], [4.93, 4.76, 22.34], [3.27, 0.0, 23.65], [3.19, 3.58, 24.41], [3.21, 0.0, 25.77], [4.94, 3.33, 25.47], [4.94, 5.52, 25.86], [4.93, 1.23, 25.51], [3.53, 2.86, 26.95], [3.29, 6.84, 7.3], [3.29, 10.26, 8.64], [4.93, 6.84, 8.64], [4.93, 8.92, 8.64], [4.93, 11.6, 8.64], [3.29, 6.84, 9.98], [3.29, 10.26, 10.72], [3.29, 6.84, 12.06], [4.93, 10.26, 12.06], [4.93, 12.34, 12.06], [4.93, 8.18, 12.06], [3.29, 10.26, 13.4], [3.29, 6.84, 14.14], [3.29, 10.26, 15.48], [4.93, 6.84, 15.48], [4.93, 8.92, 15.48], [4.93, 11.6, 15.48], [3.29, 6.84, 16.82], [3.29, 10.26, 17.56], [3.29, 6.84, 18.9], [4.93, 10.26, 18.9], [4.93, 12.34, 18.9], [4.93, 8.18, 18.9], [3.29, 10.26, 20.24], [3.29, 6.84, 20.98], [3.27, 10.25, 22.33], [4.93, 6.84, 22.26], [4.93, 8.92, 22.34], [4.93, 11.57, 22.43], [3.33, 6.84, 23.64], [3.19, 10.1, 24.41], [3.29, 6.84, 25.67], [4.94, 10.35, 25.47], [4.93, 12.44, 25.51], [4.94, 8.16, 25.86], [3.53, 10.82, 26.95], [6.41, 9.12, 48.44], [3.48, 9.12, 48.45], [4.95, 11.39, 48.56], [3.32, 11.4, 46.37], [6.58, 11.4, 46.38], [1.66, 9.12, 46.42], [0.01, 9.12, 44.16], [3.31, 9.12, 44.16], [4.95, 11.4, 44.16], [3.3, 11.4, 41.95], [0.02, 11.4, 41.95], [1.66, 9.12, 41.95], [0.01, 9.12, 39.75], [3.31, 9.12, 39.75], [4.95, 11.4, 39.75], [3.3, 11.4, 37.54], [0.02, 11.4, 37.54], [1.66, 9.12, 37.54], [0.01, 9.12, 35.33], [3.31, 9.12, 35.33], [4.95, 11.4, 35.33], [3.3, 11.42, 33.1], [0.02, 11.42, 33.1], [1.66, 9.14, 33.16], [6.59, 9.13, 30.95], [3.31, 9.13, 30.95], [4.95, 11.41, 30.83], [3.17, 11.34, 28.75], [0.15, 11.35, 28.74], [1.66, 9.02, 28.79], [6.41, 0.0, 48.44], [3.48, -0.0, 48.45], [4.95, 2.28, 48.56], [3.32, 2.28, 46.37], [6.58, 2.28, 46.38], [1.66, 0.0, 46.42], [0.01, 0.0, 44.16], [3.31, 0.0, 44.16], [4.95, 2.28, 44.16], [3.3, 2.28, 41.95], [0.02, 2.28, 41.95], [1.66, 0.0, 41.95], [0.01, 0.0, 39.75], [3.31, 0.0, 39.75], [4.95, 2.28, 39.75], [3.3, 2.28, 37.54], [0.02, 2.28, 37.54], [1.66, 0.0, 37.54], [0.01, 0.0, 35.33], [3.31, 0.0, 35.33], [4.95, 2.28, 35.33], [3.3, 2.26, 33.1], [0.02, 2.26, 33.1], [1.66, 0.0, 33.1], [0.04, 0.0, 30.82], [3.29, 0.0, 30.82], [4.95, 2.27, 30.83], [3.17, 2.34, 28.75], [0.15, 2.34, 28.74], [1.67, 0.0, 28.54], [6.41, 4.56, 48.44], [3.48, 4.56, 48.45], [4.95, 6.84, 48.56], [3.32, 6.84, 46.37], [6.58, 6.84, 46.38], [1.66, 4.56, 46.42], [0.01, 4.56, 44.16], [3.31, 4.56, 44.16], [4.95, 6.84, 44.16], [3.3, 6.84, 41.95], [0.02, 6.84, 41.95], [1.66, 4.56, 41.95], [0.01, 4.56, 39.75], [3.31, 4.56, 39.75], [4.95, 6.84, 39.75], [3.3, 6.84, 37.54], [0.02, 6.84, 37.54], [1.66, 4.56, 37.54], [0.01, 4.56, 35.33], [3.31, 4.56, 35.33], [4.95, 6.84, 35.33], [3.27, 6.84, 33.14], [0.05, 6.84, 33.14], [1.66, 4.54, 33.16], [6.59, 4.55, 30.95], [3.31, 4.55, 30.95], [4.95, 6.84, 30.98], [3.16, 6.84, 28.99], [0.16, 6.84, 28.99], [1.66, 4.66, 28.79]], "largest_force_eV_per_A": 0.04}, "run_times": ["structure search with the learned potential PET-MAD and D3 (234 atoms): 164 s on 16 vCPUs (Intel Xeon).", "r²SCAN+rVV10 potentials and edges of a bulk crystal in our DFT code, 2 runs (3 to 6 atoms): 5 to 6 s each on 16 vCPUs (AMD EPYC).", "HSE06 band edges of a bulk crystal in our DFT code, 2 runs (3 to 6 atoms): 7 to 20 s each on 16 vCPUs (AMD EPYC, Intel Xeon).", "r²SCAN+rVV10 relaxation of a slab in our DFT code (234 atoms): 3,616 s on 60 vCPUs (Intel Xeon).", "r²SCAN+rVV10 single point of a slab in our DFT code (234 atoms): 467 s on 60 vCPUs (Intel Xeon).", "r²SCAN+rVV10 relaxation of a slab in our DFT code, 2 runs (90 to 144 atoms): 49 to 508 s each on 16 vCPUs (AMD EPYC).", "r²SCAN+rVV10 single point of a slab in our DFT code, 2 runs (90 to 144 atoms): 54 to 139 s each on 16 vCPUs (AMD EPYC)."]}